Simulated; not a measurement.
{"series": "Pairs of a vacancy of C with a defect on a site of C in 4H-SiC, at the charge -1", "what_changes": "the partner", "about": "These values are gathered from the members' own records, and the series may have further members that aren't given here. A pair of members is compared in the methods that have both. The methods disagree on it if two put it in opposite orders, each by more than any stated margin, and it's otherwise too close to tell if one is within that margin. Signs are counted likewise. A percentage is null where the mean size is within the margin. Agreement between methods doesn't show that they're right.", "quantities": [{"quantity": "the relaxation volume with the Fermi level tied to the valence band's edge, in Å³", "methods_and_checks": ["Plane-wave PAW DFT, from supercells' stresses, with each method on its own lattice. Against measurements, and as a share of their mean size, HSE06 missed the volumes of 12 dopants in Si, Ge, GaAs and diamond by 20% on average, the pressure shifts of 16 levels in Si, Ge, GaAs and InP by 19%, and the traceless dipoles of 6 defects in Si and diamond by 26%, with every clear sign right. Most of those levels' shifts are largely the band's own. No other host was checked, and so no oxide or nitride."], "members": [{"member": "B on a site of C", "HSE06": 2.6, "DD-r²SCAN": 2.9, "r²SCAN": 3.0}, {"member": "F on a site of C", "HSE06": 3.6, "DD-r²SCAN": 4.1, "r²SCAN": 4.3}, {"member": "N on a site of C", "HSE06": -1.8, "DD-r²SCAN": -1.4, "r²SCAN": -1.4}, {"member": "P on a site of C", "HSE06": 10.2, "DD-r²SCAN": 10.8, "r²SCAN": 10.9}], "agreement": {"margin": 0.7, "all methods": {"on_each_member's_sign": {"agree": 4, "disagree": 0}, "on_each_pair's_order": {"agree": 6, "disagree": 0}}, "DD-r²SCAN against HSE06": {"on_each_member's_sign": {"agree": 4, "disagree": 0}, "on_each_pair's_order": {"agree": 6, "disagree": 0}, "mean_difference": 0.45, "mean_absolute_difference_as_percent_of_the_mean_size": 9.9, "mean_absolute_difference_in_changes_between_members_as_percent_of_their_mean_size": 2.7}, "r²SCAN against HSE06": {"on_each_member's_sign": {"agree": 4, "disagree": 0}, "on_each_pair's_order": {"agree": 6, "disagree": 0}, "mean_difference": 0.55, "mean_absolute_difference_as_percent_of_the_mean_size": 12.1, "mean_absolute_difference_in_changes_between_members_as_percent_of_their_mean_size": 3.2}}}]}